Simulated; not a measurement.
{"formula": "Y8Al3Ge9", "space_group": "C2/m", "property": "Bader charges", "method": {"name": "r²SCAN, with Bader's analysis of the density", "program": "our DFT code", "known_error": "In our tests on over 100 crystals, our DFT code's and VASP's mean charges of an element differed by 0.01 e in the median, and by about 0.3 e at most, in perchlorates, where our DFT code's match a calculation with all the electrons."}, "notes": ["Sites are numbered by element in the order of the structure's list, and are given only where an element's atoms differ by 0.05 e or more.", "A Bader charge is not an oxidation state: in a salt it's usually smaller, and in an alloy it also counts how the atoms share the space.", "Our own script averages the atoms' charges, and gives any maximum of the density on a bond between two like atoms of a non-metal or metalloid to those atoms.", "Electrons between the atoms, as in an electride, count as an atom's unless the density has a maximum there."], "values": {"mean_charges_e": {"Y": 1.57, "Al": 0.53, "Ge": -1.57}, "charges_of_unlike_sites_e": {"Y1": 1.55, "Y2": 1.62, "Y3": 1.55, "Y4": 1.57, "Ge1": -0.76, "Ge2": -1.31, "Ge3": -1.8, "Ge4": -1.79, "Ge5": -1.8}, "mean_basin_volumes_Å3": {"Y": 16.6, "Al": 17.2, "Ge": 27.2}}, "structure": {"cell": {"a": 10.573, "b": 4.077, "c": 20.211, "beta": 100.1}, "sites": [["Y", "4i", 0.043, 0, 0.177], ["Y", "4i", 0.1948, 0, 0.5702], ["Y", "4i", 0.2808, 0, 0.9285], ["Y", "4i", 0.482, 0, 0.3198], ["Al", "2a", 0, 0, 0], ["Al", "4i", 0.2389, 0, 0.753], ["Ge", "2d", 0, 0.5, 0.5], ["Ge", "4i", 0.0894, 0, 0.4231], ["Ge", "4i", 0.1978, 0, 0.3184], ["Ge", "4i", 0.3311, 0, 0.1773], ["Ge", "4i", 0.4328, 0, 0.0703]], "relaxed_in": "r²SCAN", "starting_structure": "a guess, made by putting other elements into another crystal's structure, and relaxing or resizing it with learned potentials"}, "ground_state": {"method": "r²SCAN", "program": "our DFT code", "energy_above_hull_meV_per_atom": 12, "magnetic_order": "none"}, "run_times": {"this_property": ["Our DFT code, r²SCAN single point with Bader charges (20 atoms, 192 k-points): 28 s on 16 vCPUs (AMD EPYC)."]}}